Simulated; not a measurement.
{"material": "P-6m2 WC(10-11) on R3m MoS₂(0001)", "family": "metals on semiconductors and insulators", "design": {"substrate": "MoS2 R3m", "film": "WC", "fit": 1}, "method": "One abrupt interface between two stoichiometric slabs in vacuum, at 0 K, with the film strained to the substrate. Indices are on the axes of each space group's standard setting. Each crystal was relaxed beforehand in r²SCAN+rVV10 in VASP. The learned potential PET-MAD ranked its faces and endings, and with D3 chose the arrangement, and but for magnetic metals and some other magnets set the film's thinning and inner displacements and each slab's far face, which DFT holds as they are. r²SCAN+rVV10 in our DFT code (PAW, 480 eV, dipole correction) relaxed up to 6 Å on each side of the interface, and the same atoms of each slab alone, for up to three pairs of endings. The values are those of the pair with the highest work of separation less the cost of its two cuts, which is the potential's less what the bare slabs gain in DFT. Band edges are those of the unstrained bulk crystals in HSE06, plus any spin–orbit shift from r²SCAN in VASP, lined up by the atoms' potentials in each slab's middle, and followed to the interface along any field there.", "check_against_measurements": {"summary": "The barriers were compared with published measurements on 249 pairs, whatever face was measured and with a pair's two barriers related by its measured gap, and were 0.45 eV off for electrons and 0.53 for holes (root mean square), with the largest misses on wide gaps. Their differences between two substrates under one metal beat predicting none, though for electrons only narrowly without the gaps of over 5 eV, but those between two metals on one substrate didn't: they were 0.44 eV off against 0.38, though 70% of those measured at 0.2 eV or more had the right sign. The works were compared with those of 62 pairs, mostly from liquid drops on ceramics or glass and then raised by 28% (the median by which the solid metals' calculated surface energies exceed their liquids' measured surface tensions), and were 0.76 J/m² too high on average, most of all on nitrides, SiC and diamond, and their differences were worse than predicting none (1.04 against 0.54 J/m²). The dipole is unchecked. Where two metals' barriers were calculated to differ by 0.65 eV or more, the measured difference was typically a third of that, so a ranking of metals is the calculation's, and may not hold in real contacts. The 25 electron barriers that were calculated at 0.6 eV or less, with 1.5 eV or more for holes, were 0.5 eV too low on average. About a fifth of the library was added after this comparison: most of its magnets, ordered alloys and semimetals, every crystal of over 24 atoms, and those with Pr, Nd or a noble gas. Eleven electron barriers with those metals, seven of them Cr's, were then 0.77 eV off, or 0.43 without Cr on BN, which was 2.2 eV too low. Three more were stopped unfinished.", "properties": {"electron barrier": {"bar": "missed, with an error in a change of substrate of 0.63 eV, against a bar of 0.40 and 1.31 for predicting no change", "least_change_taken_as_resolved": "0.65 eV"}, "hole barrier": {"bar": "missed, with an error in a change of substrate of 0.80 eV, against a bar of 0.40 and 1.71 for predicting no change", "least_change_taken_as_resolved": "0.8 eV"}}, "failed": {"a barrier's change between two metals on one substrate": "an error of 0.44 eV, against a bar of 0.40 and 0.38 for predicting no change", "work of separation": "an error in a change of 1.04 J/m², against a bar of 0.45 and 0.54 for predicting no change"}}, "known_limit": "Against measurements of liquid metals on crystals with a gap, this method's works of separation did worse than predicting no change. They are those of ideal, clean faces, and can be many times the measured ones, above all on diamond, SiC and nitrides. Our DFT code often warns that a k-mesh, which is shifted off Γ, lacks the crystal's symmetry. For 107 bulk crystals with that warning, the HSE06 gaps were within 0.1 eV of VASP's. Its effect on the slabs is untested.", "warnings": ["Nothing tests how far the two crystals would react in time, or whether this interface could be grown. Other faces, endings or oxygen contents can give very different values."], "substrate": {"formula": "MoS2", "space_group": "R3m", "lattice_lengths_A": [3.178, 3.178, 18.608], "face": "(0001)", "cells_in_the_ending": 1, "outer_planes_before_relaxing": "S, Mo at 1.6 Å", "on_the_relaxed_bare_face": "each element's outermost atom lies at a depth of 0.0 Å for S and 1.6 Å for Mo", "hse06_gap_eV": 1.41, "r2scan_rvv10_gap_without_spin_orbit_coupling_eV": 1.02, "spin_orbit_coupling_included": true, "bare_ionisation_energy_eV": 5.74, "bare_electron_affinity_eV": 4.33}, "film": {"formula": "WC", "space_group": "P-6m2", "lattice_lengths_A": [2.905, 2.905, 2.833], "face": "(10-11)", "cells_in_the_ending": 1, "outer_planes_before_relaxing": "W, C at 0.3 Å, W at 1.9 Å, C at 2.2 Å", "on_the_relaxed_bare_face": "each element's outermost atom lies at a depth of 0.0 Å for W and 0.2 Å for C", "note": "The lattice lengths are the unstrained crystal's, and the bare levels the strained film's.", "bare_work_function_eV": 4.22}, "fit": "4 cells of WC(10-11) on 5 of MoS₂(0001), with [01-1-1] along [10-10], in 43.7 Å² and 116 atoms; the film is strained by +4.2% and −4.7% in the plane and +0.1% along its normal", "values": {"electron_barrier_eV": 0.53, "hole_barrier_eV": 0.88, "work_of_separation_J_per_m2": 1.57, "shortest_distance_across_A": 2.42, "interface_dipole_eV": -0.63}, "standard_errors": {}, "definitions": {"electron_barrier_eV": "The substrate's conduction edge less the Fermi level.", "hole_barrier_eV": "The Fermi level less the substrate's valence edge.", "work_of_separation_J_per_m2": "The energy to part the interface into two relaxed slabs, with the film still strained.", "shortest_distance_across_A": "The shortest distance between an atom of the substrate and one of the film.", "interface_dipole_eV": "How far joining raises the film's levels against the substrate's, from where a common vacuum level puts them."}, "search": ["the learned potential PET-MAD, with D3's dispersion, relaxed 32 placings, and has a work of separation of 1.82 J/m² for this one", "MoS₂ ends, before relaxing and in one cell of its face, in S, Mo at 1.6 Å", "WC ends, before relaxing and in one cell of its face, in W, C at 0.3 Å, W at 1.9 Å, C at 2.2 Å"], "other_endings": [], "bonding": "shortest distance across 2.42 Å (W–S, the film's atom first); contacts within 1.17 times their covalent radii and 0.7 Å of both atoms' shortest: W–S 11.4 per nm² at 2.42–2.93 Å", "structure": {"cell_A": [[0.0, 5.504, 0.0], [-7.944, -2.752, 0.0], [0.0, 0.0, 50.4]], "symbols": "S Mo S S Mo S S Mo S S Mo S S Mo S S Mo S S Mo S S Mo S S Mo S S Mo S S Mo S S Mo S S Mo S S Mo S S Mo S S Mo S S Mo S S Mo S S Mo S S Mo S C W C W C W C W C W C W C W C W C W C W C W C W C W C W C W C W C W C W C W C W C W C W C W C W C W C W C W C W", "substrate_atoms": 60, "positions_from_the_learned_potential_A": [[-4.77, 0.93, 7.43], [-4.77, 2.76, 8.98], [-4.77, 0.93, 10.54], [-6.36, 0.0, 13.57], [-6.36, 1.83, 15.13], [-6.36, 0.0, 16.68], [-6.36, 1.83, 19.77], [-4.77, 0.92, 21.33], [-6.36, 1.83, 22.88], [-4.78, 0.94, 25.91], [-4.76, 2.78, 27.46], [-4.76, 0.93, 29.05], [-1.59, 0.93, 7.43], [-1.59, 2.76, 8.98], [-1.59, 0.93, 10.54], [-3.18, 0.0, 13.57], [-3.18, 1.83, 15.13], [-3.18, 0.0, 16.68], [-3.18, 1.83, 19.77], [-1.59, 0.92, 21.33], [-3.18, 1.83, 22.88], [-1.58, 0.92, 25.84], [-1.59, 2.76, 27.4], [-1.55, 0.97, 28.97], [-3.18, 3.68, 7.43], [-3.18, 0.01, 8.98], [-3.18, 3.68, 10.54], [-4.77, 2.75, 13.57], [-4.77, -0.92, 15.13], [-4.77, 2.75, 16.68], [-4.77, -0.92, 19.77], [-3.18, 3.67, 21.33], [-4.77, -0.92, 22.88], [-3.19, 3.7, 25.88], [-3.16, 0.05, 27.43], [-3.13, 3.77, 29.04], [-6.36, -1.83, 7.43], [-6.36, 0.01, 8.98], [-6.36, -1.82, 10.54], [-0.0, 0.0, 13.57], [-0.0, 1.83, 15.13], [-7.94, -2.75, 16.68], [-0.0, 1.83, 19.77], [-6.36, -1.83, 21.33], [-7.94, -0.92, 22.88], [-6.35, -1.86, 25.9], [-6.36, -0.04, 27.46], [-6.38, -1.93, 29.06], [-0.0, 3.68, 7.43], [-0.0, 0.01, 8.98], [-0.0, 3.68, 10.54], [-1.59, 2.75, 13.57], [-1.59, 4.59, 15.13], [-1.59, 2.75, 16.68], [-1.59, 4.59, 19.77], [-0.0, 3.67, 21.33], [-1.59, 4.59, 22.88], [-7.92, 0.89, 25.86], [-0.02, 5.47, 27.43], [-0.01, 3.57, 28.98], [-2.46, 2.97, 42.97], [-4.67, 2.99, 42.69], [-4.09, 1.64, 41.13], [-2.39, 3.0, 40.84], [-3.79, 3.72, 39.24], [-4.06, 1.64, 38.93], [-5.44, 2.36, 37.36], [-3.74, 3.72, 37.04], [-3.13, 2.37, 35.47], [-5.4, 2.36, 35.17], [-2.81, 4.46, 33.58], [-3.11, 2.37, 33.26], [-4.48, 3.09, 31.72], [-6.72, 3.11, 31.42], [-0.47, 0.91, 42.97], [-2.69, 0.93, 42.69], [-2.1, -0.42, 41.13], [-0.41, 0.94, 40.84], [-1.8, 1.66, 39.24], [-2.07, -0.42, 38.93], [-3.46, 0.29, 37.36], [-1.75, 1.66, 37.04], [-1.15, 0.31, 35.47], [-3.41, 0.29, 35.16], [-0.83, 2.4, 33.54], [-1.12, 0.31, 33.23], [-2.5, 1.02, 31.74], [-4.76, 1.0, 31.42], [-4.45, -0.47, 42.97], [-6.66, -0.45, 42.69], [-6.07, -1.8, 41.13], [-4.38, -0.44, 40.84], [-5.77, 0.28, 39.24], [-6.04, -1.8, 38.93], [-7.43, -1.08, 37.36], [-5.72, 0.28, 37.04], [-5.12, -1.07, 35.47], [-7.39, -1.08, 35.15], [-4.8, 1.02, 33.61], [-5.09, -1.06, 33.26], [-6.45, -0.32, 31.71], [-0.79, 2.4, 31.39], [-6.43, 1.59, 42.97], [-0.7, 4.37, 42.69], [-0.12, 3.02, 41.13], [-6.37, 1.63, 40.84], [-7.76, 2.35, 39.24], [-0.08, 3.02, 38.93], [-1.47, 3.73, 37.36], [-7.71, 2.35, 37.04], [-7.11, 1.0, 35.47], [-1.43, 3.73, 35.15], [-6.79, 3.09, 33.59], [-7.07, 1.01, 33.24], [-0.49, 4.49, 31.71], [-2.8, 4.41, 31.4]], "relaxed_positions_A": [[-4.77, 0.93, 7.43], [-4.77, 2.76, 8.98], [-4.77, 0.93, 10.54], [-6.36, 0.0, 13.57], [-6.36, 1.83, 15.13], [-6.36, 0.0, 16.68], [-6.36, 1.83, 19.77], [-4.77, 0.92, 21.33], [-6.36, 1.83, 22.88], [-4.7, 0.9, 25.95], [-4.7, 2.74, 27.49], [-4.71, 0.9, 29.07], [-1.59, 0.93, 7.43], [-1.59, 2.76, 8.98], [-1.59, 0.93, 10.54], [-3.18, 0.0, 13.57], [-3.18, 1.83, 15.13], [-3.18, 0.0, 16.68], [-3.18, 1.83, 19.77], [-1.59, 0.92, 21.33], [-3.18, 1.83, 22.88], [-1.51, 0.88, 25.89], [-1.52, 2.72, 27.44], [-1.46, 0.93, 29.03], [-3.18, 3.68, 7.43], [-3.18, 0.01, 8.98], [-3.18, 3.68, 10.54], [-4.77, 2.75, 13.57], [-4.77, -0.92, 15.13], [-4.77, 2.75, 16.68], [-4.77, -0.92, 19.77], [-3.18, 3.67, 21.33], [-4.77, -0.92, 22.88], [-3.12, 3.67, 25.93], [-3.09, 0.01, 27.48], [-3.07, 3.7, 29.07], [-6.36, -1.83, 7.43], [-6.36, 0.01, 8.98], [-6.36, -1.82, 10.54], [0.0, 0.0, 13.57], [0.0, 1.83, 15.13], [-7.94, -2.75, 16.68], [0.0, 1.83, 19.77], [-6.36, -1.83, 21.33], [-7.94, -0.92, 22.88], [-6.29, -1.89, 25.93], [-6.29, -0.07, 27.49], [-6.32, -1.93, 29.07], [-0.0, 3.68, 7.43], [-0.0, 0.01, 8.98], [-0.0, 3.68, 10.54], [-1.59, 2.75, 13.57], [-1.59, 4.59, 15.13], [-1.59, 2.75, 16.68], [-1.59, 4.59, 19.77], [0.0, 3.67, 21.33], [-1.59, 4.59, 22.88], [-7.86, 0.86, 25.9], [0.06, 5.44, 27.46], [0.06, 3.56, 29.02], [-2.57, 2.98, 43.02], [-4.78, 3.01, 42.73], [-4.2, 1.65, 41.17], [-2.5, 3.01, 40.88], [-3.89, 3.73, 39.28], [-4.17, 1.66, 38.98], [-5.55, 2.37, 37.4], [-3.85, 3.74, 37.09], [-3.23, 2.4, 35.51], [-5.49, 2.38, 35.21], [-2.88, 4.49, 33.62], [-3.18, 2.4, 33.31], [-4.55, 3.14, 31.77], [-6.76, 3.16, 31.47], [-0.58, 0.92, 43.02], [-2.8, 0.94, 42.73], [-2.21, -0.41, 41.17], [-0.52, 0.95, 40.88], [-1.91, 1.67, 39.28], [-2.18, -0.41, 38.98], [-3.57, 0.31, 37.4], [-1.86, 1.67, 37.09], [-1.24, 0.33, 35.51], [-3.51, 0.32, 35.21], [-0.89, 2.43, 33.59], [-1.19, 0.34, 33.29], [-2.59, 1.05, 31.78], [-4.81, 1.04, 31.48], [-4.56, -0.46, 43.02], [-6.77, -0.43, 42.73], [-6.18, -1.79, 41.17], [-4.49, -0.43, 40.88], [-5.88, 0.29, 39.28], [-6.15, -1.78, 38.98], [-7.54, -1.07, 37.4], [-5.83, 0.3, 37.09], [-5.21, -1.04, 35.51], [-7.48, -1.06, 35.2], [-4.87, 1.05, 33.64], [-5.16, -1.04, 33.31], [-6.51, -0.28, 31.76], [-0.82, 2.45, 31.45], [-6.54, 1.61, 43.02], [-0.81, 4.38, 42.73], [-0.23, 3.03, 41.17], [-6.48, 1.64, 40.88], [-7.87, 2.36, 39.28], [-0.19, 3.03, 38.98], [-1.58, 3.75, 37.4], [-7.82, 2.36, 37.09], [-7.2, 1.02, 35.5], [-1.52, 3.76, 35.2], [-6.85, 3.12, 33.62], [-7.14, 1.04, 33.3], [-0.57, 4.53, 31.76], [-2.84, 4.46, 31.48]], "largest_force_eV_per_A": 0.067}, "run_times": ["structure search with the learned potential PET-MAD and D3 (116 atoms): 183 s on 16 vCPUs (AMD EPYC).", "r²SCAN+rVV10 potentials and edges of a bulk crystal in our DFT code (3 atoms): 9 s on 16 vCPUs (AMD EPYC).", "HSE06 band edges of a bulk crystal in our DFT code (3 atoms): 17 s on 16 vCPUs (AMD EPYC).", "r²SCAN+rVV10 relaxation of a slab in our DFT code, 3 runs (56 to 116 atoms): 35 to 483 s each on 16 vCPUs (AMD EPYC).", "r²SCAN+rVV10 single point of a slab in our DFT code, 3 runs (56 to 116 atoms): 34 to 259 s each on 16 vCPUs (AMD EPYC)."]}